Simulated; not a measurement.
{"material": "C2/m Ni₃Sn₄(100) on I4₁/a CaMoO₄(101)", "family": "metals on semiconductors and insulators", "design": {"substrate": "CaMoO4", "film": "Ni3Sn4", "fit": 1}, "method": "One abrupt interface between two stoichiometric slabs in vacuum, at 0 K, with the film strained to the substrate. Indices are on the axes of each space group's standard setting. Each crystal was relaxed beforehand in r²SCAN+rVV10 in VASP. The learned potential PET-MAD ranked its faces and endings, and with D3 chose the arrangement, and but for magnetic metals and some other magnets set the film's thinning and inner displacements and each slab's far face, which DFT holds as they are. r²SCAN+rVV10 in our DFT code (PAW, 480 eV, dipole correction) relaxed up to 6 Å on each side of the interface, and the same atoms of each slab alone, for up to three pairs of endings. The values are those of the pair with the highest work of separation less the cost of its two cuts, which is the potential's less what the bare slabs gain in DFT. That pair's bare film is then compared, by its shape, with a table, made once beforehand, of the substrates that this library's calculations relaxed for the same cut of its face. Here the most like of them lies clearly above the lowest in a cell that tiles this one, of those with no more paired anions. So the film is also started from that lowest slab, strained to fit, and relaxed and run in the same way as the search's. It ends 0.46 J/m² lower, so the work of separation, the film's bare levels and the dipole are that film's. Band edges are those of the unstrained bulk crystals in HSE06, plus any spin–orbit shift, lined up by the atoms' potentials in each slab's middle, and followed to the interface along any field there. The spin–orbit shifts of CaMoO₄ are from r²SCAN in VASP.", "check_against_measurements": {"summary": "The barriers were compared with published measurements on 249 pairs, whatever face was measured and with a pair's two barriers related by its measured gap, and were 0.45 eV off for electrons and 0.53 for holes (root mean square), with the largest misses on wide gaps. Their differences between two substrates under one metal beat predicting none, though for electrons only narrowly without the gaps of over 5 eV, but those between two metals on one substrate didn't: they were 0.44 eV off against 0.38, though 70% of those measured at 0.2 eV or more had the right sign. The works were compared with those of 62 pairs, mostly from liquid drops on ceramics or glass and then raised by 28% (the median by which the solid metals' calculated surface energies exceed their liquids' measured surface tensions), and were 0.76 J/m² too high on average, most of all on nitrides, SiC and diamond, and their differences were worse than predicting none (1.04 against 0.54 J/m²). The dipole is unchecked. Where two metals' barriers were calculated to differ by 0.65 eV or more, the measured difference was typically a third of that, so a ranking of metals is the calculation's, and may not hold in real contacts. The 25 electron barriers that were calculated at 0.6 eV or less, with 1.5 eV or more for holes, were 0.5 eV too low on average. About a fifth of the library was added after this comparison: most of its magnets, ordered alloys and semimetals, every crystal of over 24 atoms, and those with Pr, Nd or a noble gas. Eleven electron barriers with those metals, seven of them Cr's, were then 0.77 eV off, or 0.43 without Cr on BN, which was 2.2 eV too low. Three more were stopped unfinished.", "properties": {"electron barrier": {"bar": "missed, with an error in a change of substrate of 0.63 eV, against a bar of 0.40 and 1.31 for predicting no change", "least_change_taken_as_resolved": "0.65 eV"}, "hole barrier": {"bar": "missed, with an error in a change of substrate of 0.80 eV, against a bar of 0.40 and 1.71 for predicting no change", "least_change_taken_as_resolved": "0.8 eV"}}, "failed": {"a barrier's change between two metals on one substrate": "an error of 0.44 eV, against a bar of 0.40 and 0.38 for predicting no change", "work of separation": "an error in a change of 1.04 J/m², against a bar of 0.45 and 0.54 for predicting no change"}}, "known_limit": "Against measurements of liquid metals on crystals with a gap, this method's works of separation did worse than predicting no change. They are those of ideal, clean faces, and can be many times the measured ones, above all on diamond, SiC and nitrides. Our DFT code often warns that a k-mesh, which is shifted off Γ, lacks the crystal's symmetry. For 107 bulk crystals with that warning, the HSE06 gaps were within 0.1 eV of VASP's. Its effect on the slabs is untested.", "warnings": ["Nothing tests how far the two crystals would react in time, or whether this interface could be grown. Other faces, endings or oxygen contents can give very different values."], "caution": "Some of these results are doubtful; see the notes after them.", "substrate": {"formula": "CaMoO4", "space_group": "I4_1/a", "lattice_lengths_A": [5.209, 5.209, 11.305], "face": "(101)", "cells_in_the_ending": 1, "outer_planes_before_relaxing": "CaO, O at 0.4 Å, O at 0.8 Å, Mo at 1.2 Å", "on_the_relaxed_bare_face": "each element's outermost atom lies at a depth of 0.0 Å for O, 0.4 Å for Ca and 1.2 Å for Mo", "hse06_gap_eV": 4.82, "r2scan_rvv10_gap_without_spin_orbit_coupling_eV": 3.75, "spin_orbit_coupling_included": true, "bare_ionisation_energy_eV": 6.98, "bare_electron_affinity_eV": 2.16}, "film": {"formula": "Ni3Sn4", "space_group": "C2/m", "lattice_lengths_A": [12.135, 4.041, 5.201], "face": "(100)", "cells_in_the_ending": 1, "outer_planes_before_relaxing": "Ni, Sn at 0.8 Å, Sn at 2.0 Å, Ni at 2.5 Å", "on_the_relaxed_bare_face": "each element's outermost atom lies at a depth of 0.0 Å for Ni and 0.2 Å for Sn", "note": "The lattice lengths are the unstrained crystal's, and the bare levels the strained film's.", "bare_work_function_eV": 4.51}, "fit": "3 cells of Ni₃Sn₄(100) on 2 of CaMoO₄(101), with [001] along [010], in 64.8 Å² and 138 atoms; the film is strained by +2.7% and +0.2% in the plane and −1.0% along its normal", "values": {"electron_barrier_eV": 1.04, "hole_barrier_eV": 3.78, "work_of_separation_J_per_m2": 0.54, "shortest_distance_across_A": 1.88, "interface_dipole_eV": 1.3}, "standard_errors": {}, "definitions": {"electron_barrier_eV": "The substrate's conduction edge less the Fermi level.", "hole_barrier_eV": "The Fermi level less the substrate's valence edge.", "work_of_separation_J_per_m2": "The energy to part the interface into two relaxed slabs, with the film still strained.", "shortest_distance_across_A": "The shortest distance between an atom of the substrate and one of the film.", "interface_dipole_eV": "How far joining raises the film's levels against the substrate's, from where a common vacuum level puts them."}, "search": ["the learned potential PET-MAD, with D3's dispersion, relaxed 96 placings of 3 pairs of endings, and has a work of separation of 1.14 J/m² for this one, against its own bare slabs", "CaMoO₄ ends, before relaxing and in one cell of its face, in CaO, O at 0.4 Å, O at 0.8 Å, Mo at 1.2 Å", "Ni₃Sn₄ ends, before relaxing and in one cell of its face, in Ni, Sn at 0.8 Å, Sn at 2.0 Å, Ni at 2.5 Å"], "other_endings": ["with Ni₃Sn₄ ending in Sn, Ni at 0.5 Å, Ni at 1.3 Å, Sn at 1.8 Å, the search's own cells rank 0.39 J/m² behind in the same DFT, and that pair was taken no further", "with Ni₃Sn₄ ending in Sn, Ni at 0.8 Å, Sn at 1.7 Å, Sn at 2.9 Å, the search's own cells rank 0.42 J/m² behind in the same DFT, and that pair was taken no further"], "bonding": "shortest distance across 1.88 Å (Ni–O, the film's atom first); contacts within 1.17 times their covalent radii and 0.7 Å of both atoms' shortest: Ni–O 4.6 per nm² at 1.88–1.94 Å, Sn–Ca 4.6 per nm² at 3.36–3.64 Å", "structure": {"cell_A": [[5.209, 0.0, 0.0], [0.0, 12.447, 0.0], [0.0, 0.0, 43.2]], "symbols": "Ca O O O Mo O O Mo O O O Ca Ca O O O Mo O O Mo O O O Ca Ca O O O Mo O O Mo O O O Ca Ca O O O Mo O O Mo O O O Ca Ca O O O Mo O O Mo O O O Ca Ca O O O Mo O O Mo O O O Ca Ca O O O Mo O O Mo O O O Ca Ca O O O Mo O O Mo O O O Ca Sn Sn Ni Ni Sn Sn Ni Sn Sn Ni Ni Sn Sn Ni Sn Sn Ni Ni Sn Sn Ni Sn Sn Ni Ni Sn Sn Ni Sn Sn Ni Ni Sn Sn Ni Sn Sn Ni Ni Sn Sn Ni", "substrate_atoms": 96, "positions_from_the_learned_potential_A": [[2.66, 1.23, 6.96], [1.53, 5.68, 6.53], [3.22, 3.43, 6.93], [0.7, 2.51, 7.45], [2.57, 4.87, 7.7], [3.96, 5.95, 8.04], [3.96, 1.04, 8.78], [0.01, 2.28, 9.04], [1.73, 4.48, 9.24], [4.39, 3.67, 9.76], [1.32, 1.72, 10.11], [5.2, 5.88, 10.2], [2.6, 3.36, 11.35], [3.95, 1.32, 11.44], [3.4, 5.59, 11.82], [0.8, 4.78, 12.19], [0.0, 0.77, 12.56], [1.26, 1.99, 12.88], [3.95, 3.22, 13.42], [0.0, 4.43, 13.74], [4.41, 0.42, 14.11], [4.41, 5.84, 14.48], [1.26, 3.89, 14.87], [2.6, 1.86, 14.92], [2.6, 5.52, 16.11], [3.95, 3.5, 16.16], [0.8, 1.55, 16.55], [3.4, 0.74, 16.92], [0.0, 2.95, 17.29], [1.26, 4.17, 17.61], [3.95, 5.4, 18.15], [2.6, 0.39, 18.47], [4.41, 2.6, 18.84], [1.81, 1.79, 19.21], [1.25, 6.06, 19.61], [2.6, 4.04, 19.6], [0.05, 1.48, 20.78], [3.89, 5.69, 20.89], [0.85, 3.68, 21.26], [3.5, 2.94, 21.64], [5.17, 5.06, 21.95], [4.01, 0.13, 22.3], [1.52, 1.34, 22.96], [2.78, 2.58, 23.23], [4.39, 4.78, 23.5], [1.92, 3.88, 24.02], [4.04, 1.96, 24.36], [0.16, 12.38, 24.12], [0.05, 7.45, 6.96], [4.13, 11.9, 6.53], [0.62, 9.66, 6.93], [3.31, 8.74, 7.45], [5.17, 11.09, 7.7], [1.35, 12.17, 8.04], [1.36, 7.26, 8.78], [2.62, 8.5, 9.04], [4.34, 10.71, 9.24], [1.78, 9.89, 9.76], [3.92, 7.94, 10.11], [2.6, 12.1, 10.2], [5.2, 9.58, 11.35], [1.35, 7.55, 11.44], [0.8, 11.81, 11.82], [3.4, 11.0, 12.19], [2.6, 7.0, 12.56], [3.87, 8.21, 12.88], [1.34, 9.44, 13.42], [2.6, 10.65, 13.74], [1.81, 6.65, 14.11], [1.81, 12.06, 14.48], [3.87, 10.11, 14.87], [0.0, 8.09, 14.92], [0.0, 11.74, 16.11], [1.34, 9.72, 16.16], [3.4, 7.77, 16.55], [0.8, 6.96, 16.92], [2.6, 9.18, 17.29], [3.87, 10.39, 17.61], [1.34, 11.62, 18.15], [0.0, 6.61, 18.47], [1.81, 8.83, 18.84], [4.41, 8.02, 19.21], [3.85, 12.28, 19.63], [5.2, 10.26, 19.62], [2.57, 7.7, 20.81], [1.32, 11.85, 20.93], [3.46, 9.94, 21.3], [0.83, 8.96, 22.02], [2.69, 11.39, 21.98], [1.17, 6.32, 22.32], [3.62, 7.73, 23.02], [5.13, 8.56, 23.46], [2.04, 11.06, 23.56], [4.74, 10.1, 24.33], [0.68, 7.49, 24.72], [2.5, 6.06, 24.19], [4.27, 4.24, 36.67], [1.26, 2.16, 35.74], [3.83, 2.16, 34.99], [0.14, 4.24, 34.24], [2.73, 4.24, 33.83], [5.08, 2.16, 32.66], [1.23, 4.23, 31.8], [2.62, 6.29, 30.98], [4.94, 4.19, 29.81], [2.33, 4.22, 29.25], [3.87, 6.33, 28.64], [1.2, 2.19, 27.78], [3.74, 4.42, 26.9], [4.44, 2.14, 26.18], [4.27, 8.39, 36.67], [1.26, 6.31, 35.74], [3.83, 6.31, 34.99], [0.14, 8.39, 34.24], [2.73, 8.39, 33.83], [5.08, 6.31, 32.66], [1.23, 8.38, 31.8], [2.61, 10.48, 30.97], [4.91, 8.4, 29.82], [2.27, 8.38, 29.37], [3.78, 10.45, 28.63], [1.26, 6.25, 28.01], [3.29, 8.36, 27.01], [4.89, 6.67, 26.17], [4.27, 0.09, 36.67], [1.26, 10.46, 35.74], [3.83, 10.46, 34.99], [0.14, 0.09, 34.24], [2.73, 0.09, 33.83], [5.08, 10.46, 32.66], [1.23, 0.09, 31.8], [2.6, 2.16, 30.94], [4.91, 0.13, 29.79], [2.26, 0.09, 29.28], [3.79, 2.18, 28.57], [1.15, 10.47, 27.92], [3.44, 0.0, 26.97], [4.55, 10.33, 26.2]], "relaxed_positions_A": [[2.66, 1.23, 6.96], [1.53, 5.68, 6.53], [3.22, 3.43, 6.93], [0.7, 2.51, 7.45], [2.57, 4.87, 7.7], [3.96, 5.95, 8.04], [3.96, 1.04, 8.78], [0.01, 2.28, 9.04], [1.73, 4.48, 9.24], [4.39, 3.67, 9.76], [1.32, 1.72, 10.11], [5.2, 5.88, 10.2], [2.6, 3.36, 11.35], [3.95, 1.32, 11.44], [3.4, 5.59, 11.82], [0.8, 4.78, 12.19], [0.0, 0.77, 12.56], [1.26, 1.99, 12.88], [3.95, 3.22, 13.42], [0.0, 4.43, 13.74], [4.41, 0.42, 14.11], [4.41, 5.84, 14.48], [1.26, 3.89, 14.87], [2.6, 1.86, 14.92], [2.6, 5.52, 16.11], [3.95, 3.5, 16.16], [0.8, 1.55, 16.55], [3.4, 0.74, 16.92], [0.0, 2.95, 17.29], [1.26, 4.17, 17.61], [3.95, 5.4, 18.15], [2.6, 0.39, 18.47], [4.41, 2.6, 18.84], [1.81, 1.79, 19.21], [1.26, 6.06, 19.59], [2.61, 4.04, 19.64], [0.06, 1.48, 20.82], [3.91, 5.7, 20.87], [0.85, 3.68, 21.23], [3.51, 2.95, 21.61], [5.17, 5.05, 21.96], [4.02, 0.12, 22.3], [1.52, 1.32, 22.92], [2.76, 2.59, 23.19], [4.39, 4.79, 23.5], [1.89, 3.91, 23.94], [4.0, 1.99, 24.34], [0.17, 12.41, 24.17], [0.05, 7.45, 6.96], [4.13, 11.9, 6.53], [0.62, 9.66, 6.93], [3.31, 8.74, 7.45], [5.17, 11.09, 7.7], [1.35, 12.17, 8.04], [1.36, 7.26, 8.78], [2.62, 8.5, 9.04], [4.34, 10.71, 9.24], [1.78, 9.89, 9.76], [3.92, 7.94, 10.11], [2.6, 12.1, 10.2], [5.2, 9.58, 11.35], [1.35, 7.55, 11.44], [0.8, 11.81, 11.82], [3.4, 11.0, 12.19], [2.6, 7.0, 12.56], [3.87, 8.21, 12.88], [1.34, 9.44, 13.42], [2.6, 10.65, 13.74], [1.81, 6.65, 14.11], [1.81, 12.06, 14.48], [3.87, 10.11, 14.87], [0.0, 8.09, 14.92], [0.0, 11.74, 16.11], [1.34, 9.72, 16.16], [3.4, 7.77, 16.55], [0.8, 6.96, 16.92], [2.6, 9.18, 17.29], [3.87, 10.39, 17.61], [1.34, 11.62, 18.15], [0.0, 6.61, 18.47], [1.81, 8.83, 18.84], [4.41, 8.02, 19.21], [3.85, 12.28, 19.61], [5.21, 10.26, 19.68], [2.57, 7.71, 20.86], [1.33, 11.88, 20.89], [3.43, 9.96, 21.28], [0.79, 8.97, 21.96], [2.68, 11.41, 21.98], [1.18, 6.31, 22.3], [3.59, 7.75, 23.03], [5.11, 8.59, 23.44], [2.01, 11.05, 23.54], [4.73, 10.13, 24.3], [0.67, 7.52, 24.69], [2.48, 6.09, 24.22], [4.31, 4.23, 36.67], [1.3, 2.16, 35.73], [3.86, 2.16, 34.99], [0.18, 4.23, 34.24], [2.76, 4.23, 33.83], [5.12, 2.16, 32.65], [1.27, 4.23, 31.79], [2.66, 6.29, 30.96], [4.95, 4.18, 29.81], [2.33, 4.22, 29.26], [3.9, 6.34, 28.61], [1.2, 2.18, 27.75], [3.64, 4.43, 26.9], [4.44, 2.17, 26.16], [4.31, 8.38, 36.67], [1.3, 6.31, 35.73], [3.86, 6.3, 34.99], [0.18, 8.38, 34.24], [2.76, 8.38, 33.83], [5.12, 6.3, 32.65], [1.27, 8.38, 31.79], [2.64, 10.47, 30.94], [4.93, 8.41, 29.81], [2.29, 8.37, 29.36], [3.78, 10.45, 28.58], [1.25, 6.24, 28.02], [3.21, 8.37, 26.97], [4.91, 6.73, 26.17], [4.31, 0.09, 36.67], [1.3, 10.46, 35.73], [3.86, 10.45, 34.99], [0.18, 0.08, 34.24], [2.76, 0.08, 33.83], [5.12, 10.45, 32.65], [1.27, 0.08, 31.79], [2.63, 2.15, 30.91], [4.93, 0.12, 29.77], [2.26, 0.08, 29.29], [3.8, 2.17, 28.56], [1.13, 10.47, 27.86], [3.31, 0.03, 26.92], [4.48, 10.37, 26.16]], "largest_force_eV_per_A": 0.07}, "notes_on_the_results": {"warnings": ["Alone, the slab of Ni₃Sn₄ has rearranged, moving an atom of Ni by 2.5 Å. Its bare levels are that slab's, and the work is measured against it.", "The joined cell is the search's own, and wasn't started again from the lower bare film, so it may not be the lowest. A lower one would have a higher work, and could have another line-up and dipole.", "The comparison with measurements had each search's own bare slabs and joined cell, so it doesn't test a work that is found this way."]}, "run_times": ["structure search with the learned potential PET-MAD and D3 (138 atoms): 506 s on 16 vCPUs (AMD EPYC).", "r²SCAN+rVV10 potentials and edges of a bulk crystal in our DFT code (12 atoms): 6 s on 16 vCPUs (AMD EPYC).", "HSE06 band edges of a bulk crystal in our DFT code (12 atoms): 10 s on 16 vCPUs (AMD EPYC).", "r²SCAN+rVV10 relaxation of a slab in our DFT code, 7 runs (42 to 138 atoms): 72 to 624 s each on 16 vCPUs (AMD EPYC, Intel Xeon).", "r²SCAN+rVV10 single point of a slab in our DFT code, 6 runs (42 to 138 atoms): 43 to 375 s each on 16 vCPUs (AMD EPYC, Intel Xeon).", "r²SCAN+rVV10 single point of a slab in our DFT code (138 atoms): 204 s on 60 vCPUs (AMD EPYC).", "r²SCAN+rVV10 relaxation of the film that starts from the table's slab in our DFT code (42 atoms): 170 s on 16 vCPUs (Intel Xeon).", "r²SCAN+rVV10 single point of the film that starts from the table's slab in our DFT code (42 atoms): 248 s on 16 vCPUs (Intel Xeon).", "HSE06 band edges of CaMoO₄, at listed points and over the zone, in our DFT code (12 atoms): 20 s on 16 vCPUs (AMD EPYC)."]}